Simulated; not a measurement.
{"material": "P6₃/mmc AgAlO₂(10-10) on R-3m NaScO₂(10-11)", "family": "junctions of semiconductors and insulators", "design": {"substrate": "NaScO2", "film": "AgAlO2", "fit": 1}, "method": "One abrupt interface between two stoichiometric slabs in vacuum, at 0 K, with the film strained to the substrate. Indices are on the axes of each space group's standard setting. Each crystal was relaxed beforehand in r²SCAN+rVV10 in VASP. The learned potential PET-MAD ranked its faces and endings, and with D3 chose the arrangement, and but for magnetic metals and some other magnets set the film's thinning and inner displacements and each slab's far face, which DFT holds as they are. r²SCAN+rVV10 in our DFT code (PAW, 480 eV, dipole correction) relaxed up to 6 Å on each side of the interface, and the same atoms of each slab alone, for up to three pairs of endings. The values are those of the pair with the highest work of separation less the cost of its two cuts, which is the potential's less what the bare slabs gain in DFT. Band edges are those of the unstrained bulk crystals in HSE06, plus any spin–orbit shift from r²SCAN in VASP, lined up by the atoms' potentials in each slab's middle, and followed to the interface along any field there.", "check_against_measurements": {"summary": "The valence offsets were compared with published measurements on 103 pairs, whatever face was measured, and the conduction offsets on 40, many of them derived from measured gaps. They were 0.91 and 0.93 eV off (root mean square). Half of the valence offsets were within 0.38 eV, but 19 missed by over 1 eV, and the worst by 3.9 eV. Sorted afterwards, those with a face that is said to be made neutral by a partly filled plane, or with a warning of a field, did no better than predicting no change, and those with a gap of over 6 eV were about 1.2 eV off. The work and the dipole are unchecked. About a fifth of the library was added after this comparison: most of its magnets, ordered alloys and semimetals, every crystal of over 24 atoms, and those with Pr, Nd or a noble gas.", "properties": {"valence offset": {"bar": "missed, with a mean error in a change of 0.92 eV, against a bar of 0.35 and 1.76 for predicting no change", "least_change_taken_as_resolved": "0.95 eV"}, "conduction offset": {"bar": "missed, with a mean error in a change of 0.70 eV, against a bar of 0.35 and 1.42 for predicting no change", "least_change_taken_as_resolved": "0.95 eV"}}}, "known_limit": "Our DFT code often warns that a k-mesh, which is shifted off Γ, lacks the crystal's symmetry. For 107 bulk crystals with that warning, the HSE06 gaps were within 0.1 eV of VASP's. Its effect on the slabs is untested.", "warnings": ["Nothing tests how far the two crystals would react in time, or whether this interface could be grown. Other faces, endings or oxygen contents can give very different values."], "caution": "Some of these results are doubtful; see the notes after them.", "substrate": {"formula": "NaScO2", "space_group": "R-3m", "lattice_lengths_A": [3.155, 3.155, 16.061], "face": "(10-11)", "cells_in_the_ending": 2, "outer_planes_before_relaxing": "Na, O₂ at 0.6 Å, Sc₂ at 1.3 Å, O₂ at 2.1 Å", "on_the_relaxed_bare_face": "each element's outermost atom lies at a depth of 0.0 Å for Na, 0.6 Å for O and 1.3 Å for Sc", "hse06_gap_eV": 5.79, "r2scan_rvv10_gap_without_spin_orbit_coupling_eV": 4.54, "spin_orbit_coupling_included": false, "bare_ionisation_energy_eV": 5.7, "bare_electron_affinity_eV": -0.09}, "film": {"formula": "AgAlO2", "space_group": "P6_3/mmc", "lattice_lengths_A": [2.869, 2.869, 12.224], "face": "(10-10)", "cells_in_the_ending": 1, "outer_planes_before_relaxing": "AgO₂, Al₂ at 0.8 Å, AgO₂ at 1.7 Å, AgO₂ at 2.5 Å", "on_the_relaxed_bare_face": "each element's outermost atom lies at a depth of 0.0 Å for Ag, 0.2 Å for O and 1.0 Å for Al", "note": "The lattice lengths are the unstrained crystal's, and the bare levels the strained film's.", "hse06_gap_eV": 2.88, "r2scan_rvv10_gap_without_spin_orbit_coupling_eV": 1.92, "spin_orbit_coupling_included": true, "bare_ionisation_energy_eV": 6.59, "bare_electron_affinity_eV": 3.71}, "fit": "2 cells of AgAlO₂(10-10) on 4 of NaScO₂(10-11), with [1-210] along [01-1-1], in 68.5 Å² and 240 atoms; the film is strained by +1.7% and −4.0% in the plane and +0.7% along its normal", "values": {"valence_offset_eV": 0.2, "conduction_offset_eV": -2.71, "work_of_separation_J_per_m2": 0.54, "shortest_distance_across_A": 2.19, "interface_dipole_eV": 1.09, "alignment": "straddling (type I), with the lower conduction edge in AgAlO₂ and the higher valence edge in AgAlO₂"}, "standard_errors": {}, "definitions": {"valence_offset_eV": "The film's valence edge less the substrate's.", "conduction_offset_eV": "The film's conduction edge less the substrate's.", "work_of_separation_J_per_m2": "The energy to part the interface into two relaxed slabs, with the film still strained.", "shortest_distance_across_A": "The shortest distance between an atom of the substrate and one of the film.", "interface_dipole_eV": "How far joining raises the film's levels against the substrate's, from where a common vacuum level puts them."}, "search": ["the learned potential PET-MAD, with D3's dispersion, relaxed 32 placings, and has a work of separation of 0.65 J/m² for this one", "NaScO₂(10-11) is made neutral by a partly filled outer plane, and ends, before relaxing and in 2 cells of its face, in Na, O₂ at 0.6 Å, Sc₂ at 1.3 Å, O₂ at 2.1 Å", "AgAlO₂ ends, before relaxing and in one cell of its face, in AgO₂, Al₂ at 0.8 Å, AgO₂ at 1.7 Å, AgO₂ at 2.5 Å"], "other_endings": [], "bonding": "shortest distance across 2.19 Å (O–Na, the film's atom first); contacts within 1.17 times their covalent radii and 0.7 Å of both atoms' shortest: O–Na 4.4 per nm² at 2.19–2.53 Å, Ag–O 1.5 per nm² at 2.38 Å, Al–Na 1.5 per nm² at 2.89 Å, Ag–Sc 1.5 per nm² at 3.34 Å", "structure": {"cell_A": [[-1.578, 5.431, 0.0], [-11.042, -5.431, 0.0], [0.0, 0.0, 53.76]], "symbols": "Na O O Sc Sc O O Na Na O O Sc Sc O O Na Na O O Sc Sc O O Na Na O O Sc Sc O O Na Na O O Sc Sc O O Na Na O O Sc Sc O O Na Na O O Sc Sc O O Na Na O O Sc Sc O O Na Na O O Sc Sc O O Na Na O O Sc Sc O O Na Na O O Sc Sc O O Na Na O O Sc Sc O O Na Na O O Sc Sc O O Na Na O O Sc Sc O O Na Ag O O Al Al Ag O O Ag O O Al Al Ag O O Ag O O Al Al Ag O O Ag O O Al Al Ag O O Ag O O Al Al Ag O O Ag O O Al Al Ag O O Ag O O Al Al Ag O O Ag O O Al Al Ag O O Ag O O Al Al Ag O O Ag O O Al Al Ag O O Ag O O Al Al Ag O O Ag O O Al Al Ag O O Ag O O Al Al Ag O O Ag O O Al Al Ag O O Ag O O Al Al Ag O O Ag O O Al Al Ag O O", "substrate_atoms": 112, "positions_from_the_learned_potential_A": [[-6.34, 2.46, 6.92], [-3.21, -1.46, 7.56], [-1.53, 4.03, 7.52], [-1.6, -0.48, 8.23], [-4.72, -0.35, 8.29], [-6.32, 0.99, 8.85], [-3.13, 0.92, 8.93], [-4.7, 2.62, 9.49], [-1.61, 2.61, 9.47], [-3.14, 4.35, 10.17], [-4.75, -1.05, 10.19], [-6.32, 0.21, 10.86], [-3.15, 0.2, 10.87], [-4.73, 1.43, 11.58], [-1.57, 1.43, 11.58], [-3.15, 3.14, 12.21], [-4.74, -2.29, 12.2], [-1.58, 4.84, 12.84], [-3.16, -0.59, 12.84], [-4.73, 0.65, 13.55], [-1.58, 0.65, 13.55], [-3.16, 1.9, 14.26], [-6.31, 1.9, 14.26], [-1.58, 3.6, 14.9], [-4.73, 3.6, 14.9], [-4.73, -0.14, 15.53], [-1.58, -0.14, 15.53], [-3.16, 1.11, 16.25], [-6.31, 1.11, 16.25], [-1.58, 2.36, 16.96], [-4.73, 2.36, 16.96], [-4.73, -1.37, 17.59], [-3.16, 4.06, 17.59], [-3.16, 0.32, 18.23], [-6.31, 0.32, 18.23], [-1.58, 1.57, 18.94], [-4.73, 1.57, 18.94], [-6.31, 2.82, 19.65], [-3.16, 2.82, 19.65], [-3.15, -0.92, 20.31], [-1.58, 4.51, 20.29], [-1.59, 0.8, 20.9], [-4.72, 0.79, 20.9], [-6.3, 2.01, 21.64], [-3.16, 2.01, 21.66], [-4.73, 3.26, 22.35], [-1.59, 3.3, 22.32], [-1.54, -0.39, 23.03], [-4.79, -0.42, 23.01], [-6.31, 1.28, 23.56], [-3.15, 1.24, 23.65], [-4.75, 2.55, 24.29], [-1.54, 2.71, 24.28], [-3.19, 3.66, 24.92], [-4.75, -1.79, 24.96], [-3.16, -0.21, 25.45], [-11.07, -2.97, 6.92], [-9.52, -1.46, 7.56], [-6.27, -1.4, 7.52], [-7.91, -0.48, 8.23], [-11.03, -0.35, 8.29], [-11.06, -4.44, 8.85], [-9.44, 0.92, 8.93], [-9.44, -2.81, 9.49], [-6.34, -2.82, 9.47], [-7.87, -1.08, 10.17], [-11.06, -1.05, 10.19], [-11.05, -5.22, 10.86], [-9.46, 0.2, 10.87], [-9.47, -4.0, 11.58], [-7.88, 1.43, 11.58], [-7.89, -2.29, 12.21], [-11.05, -2.29, 12.2], [-6.31, -0.59, 12.84], [-9.46, -0.59, 12.84], [-11.04, 0.65, 13.55], [-7.89, 0.65, 13.55], [-7.89, -3.53, 14.26], [-11.04, -3.53, 14.26], [-6.31, -1.83, 14.9], [-9.46, -1.83, 14.9], [-11.04, -0.14, 15.53], [-7.89, -0.14, 15.53], [-9.46, 1.11, 16.25], [-11.04, -4.32, 16.25], [-6.31, -3.07, 16.96], [-9.46, -3.07, 16.96], [-11.04, -1.37, 17.59], [-7.89, -1.37, 17.59], [-9.46, 0.32, 18.23], [-11.04, -5.11, 18.23], [-7.89, 1.57, 18.94], [-9.46, -3.86, 18.94], [-11.04, -2.61, 19.65], [-7.89, -2.61, 19.65], [-9.47, -0.92, 20.29], [-6.31, -0.92, 20.28], [-7.89, 0.78, 20.89], [-9.47, -4.65, 20.89], [-11.05, -3.41, 21.63], [-7.89, -3.43, 21.62], [-9.46, -2.17, 22.27], [-6.31, -2.16, 22.28], [-7.85, -0.4, 22.97], [-11.07, -0.39, 23.04], [-11.06, -4.12, 23.55], [-9.45, 1.22, 23.6], [-9.47, -2.85, 24.19], [-6.33, -2.8, 24.22], [-7.9, -1.76, 24.77], [-10.96, -1.75, 24.96], [-9.25, -0.2, 25.59], [-12.33, -0.77, 46.84], [-3.34, 4.23, 46.65], [-10.27, -0.32, 46.65], [-3.65, 2.67, 45.8], [-9.17, -1.48, 45.8], [-5.62, -2.13, 45.1], [-3.56, -1.71, 45.09], [-7.69, -2.53, 45.09], [-11.93, -2.13, 44.22], [-2.93, 2.89, 44.11], [-9.89, -1.7, 44.11], [-4.26, 3.98, 43.33], [-9.35, -0.07, 43.33], [-6.01, -0.77, 42.54], [-3.98, -0.36, 42.51], [-8.05, -1.17, 42.51], [-12.32, -0.77, 41.69], [-3.34, 4.25, 41.67], [-10.27, -0.34, 41.67], [-3.84, 2.63, 40.84], [-8.97, -1.44, 40.84], [-5.62, -2.13, 40.01], [-3.57, -1.7, 40.01], [-7.67, -2.53, 40.01], [-11.93, -2.13, 39.17], [-2.93, 2.9, 39.17], [-9.88, -1.7, 39.17], [-4.24, 3.99, 38.34], [-9.37, -0.08, 38.34], [-6.01, -0.77, 37.51], [-3.97, -0.35, 37.51], [-8.06, -1.17, 37.51], [-12.32, -0.77, 36.67], [-3.33, 4.25, 36.67], [-10.28, -0.34, 36.67], [-3.84, 2.63, 35.84], [-8.97, -1.44, 35.84], [-5.62, -2.13, 35.0], [-3.57, -1.7, 35.0], [-7.67, -2.53, 35.01], [-11.93, -2.13, 34.17], [-2.93, 2.9, 34.17], [-9.88, -1.7, 34.17], [-4.24, 3.99, 33.34], [-9.37, -0.08, 33.34], [-6.01, -0.77, 32.48], [-3.96, -0.35, 32.5], [-8.07, -1.18, 32.5], [-12.32, -0.78, 31.63], [-3.32, 4.25, 31.65], [-10.29, -0.35, 31.66], [-3.84, 2.63, 30.85], [-9.0, -1.45, 30.86], [-5.62, -2.13, 29.93], [-3.59, -1.71, 30.04], [-7.66, -2.54, 30.03], [-11.94, -2.13, 29.06], [-2.97, 2.88, 29.07], [-9.88, -1.7, 29.12], [-4.41, 3.93, 28.37], [-9.21, -0.04, 28.45], [-6.03, -0.82, 27.02], [-3.9, -0.31, 27.5], [-8.14, -1.17, 27.53], [-11.54, -3.48, 46.84], [-2.55, 1.51, 46.65], [-9.48, -3.04, 46.65], [-2.86, -0.04, 45.8], [-9.96, 1.24, 45.8], [-6.41, 0.59, 45.1], [-4.34, 1.01, 45.09], [-8.48, 0.18, 45.09], [-11.14, -4.85, 44.22], [-2.14, 0.17, 44.11], [-9.1, -4.41, 44.11], [-3.47, 1.26, 43.33], [-8.56, -2.79, 43.33], [-6.8, 1.94, 42.54], [-4.77, 2.36, 42.51], [-8.84, 1.55, 42.51], [-11.53, -3.49, 41.69], [-2.55, 1.53, 41.67], [-9.48, -3.06, 41.67], [-3.06, -0.08, 40.84], [-9.76, 1.28, 40.84], [-6.4, 0.59, 40.01], [-4.36, 1.01, 40.01], [-8.46, 0.18, 40.01], [-11.14, -4.85, 39.17], [-2.14, 0.18, 39.17], [-9.09, -4.42, 39.17], [-3.45, 1.27, 38.34], [-8.58, -2.8, 38.34], [-6.8, 1.94, 37.51], [-4.75, 2.37, 37.51], [-8.85, 1.54, 37.51], [-11.53, -3.49, 36.67], [-2.54, 1.54, 36.67], [-9.49, -3.06, 36.67], [-3.06, -0.08, 35.84], [-9.76, 1.28, 35.84], [-6.4, 0.59, 35.0], [-4.36, 1.01, 35.0], [-8.46, 0.18, 35.01], [-11.14, -4.85, 34.17], [-2.14, 0.18, 34.17], [-9.09, -4.42, 34.17], [-3.45, 1.27, 33.34], [-8.58, -2.8, 33.34], [-6.8, 1.94, 32.48], [-4.75, 2.37, 32.5], [-8.86, 1.54, 32.5], [-11.53, -3.49, 31.63], [-2.53, 1.54, 31.65], [-9.5, -3.06, 31.66], [-3.04, -0.08, 30.85], [-9.78, 1.28, 30.86], [-6.41, 0.57, 29.92], [-4.38, 1.0, 30.06], [-8.45, 0.19, 30.07], [-11.14, -4.84, 29.09], [-2.16, 0.17, 29.11], [-9.08, -4.41, 29.1], [-3.64, 1.23, 28.4], [-8.42, -2.75, 28.37], [-6.84, 1.91, 27.3], [-4.75, 2.35, 27.49], [-8.98, 1.46, 27.4]], "relaxed_positions_A": [[-6.34, 2.46, 6.92], [-3.21, -1.46, 7.56], [-1.53, 4.03, 7.52], [-1.6, -0.48, 8.23], [-4.72, -0.35, 8.29], [-6.32, 0.99, 8.85], [-3.13, 0.92, 8.93], [-4.7, 2.62, 9.49], [-1.61, 2.61, 9.47], [-3.14, 4.35, 10.17], [-4.75, -1.05, 10.19], [-6.32, 0.21, 10.86], [-3.15, 0.2, 10.87], [-4.73, 1.43, 11.58], [-1.57, 1.43, 11.58], [-3.15, 3.14, 12.21], [-4.74, -2.29, 12.2], [-1.58, 4.84, 12.84], [-3.16, -0.59, 12.84], [-4.73, 0.65, 13.55], [-1.58, 0.65, 13.55], [-3.16, 1.9, 14.26], [-6.31, 1.9, 14.26], [-1.58, 3.6, 14.9], [-4.73, 3.6, 14.9], [-4.73, -0.14, 15.53], [-1.58, -0.14, 15.53], [-3.16, 1.11, 16.25], [-6.31, 1.11, 16.25], [-1.58, 2.36, 16.96], [-4.73, 2.36, 16.96], [-4.73, -1.37, 17.59], [-3.16, 4.06, 17.59], [-3.16, 0.32, 18.23], [-6.31, 0.32, 18.23], [-1.58, 1.57, 18.94], [-4.73, 1.57, 18.94], [-6.31, 2.82, 19.65], [-3.16, 2.82, 19.65], [-3.15, -0.91, 20.3], [-1.58, 4.52, 20.29], [-1.59, 0.8, 20.92], [-4.72, 0.8, 20.92], [-6.3, 2.02, 21.63], [-3.15, 2.02, 21.65], [-4.73, 3.27, 22.36], [-1.59, 3.32, 22.34], [-1.54, -0.38, 23.04], [-4.78, -0.42, 23.01], [-6.31, 1.28, 23.57], [-3.15, 1.25, 23.66], [-4.73, 2.54, 24.28], [-1.54, 2.71, 24.29], [-3.19, 3.65, 24.96], [-4.76, -1.79, 25.01], [-3.14, -0.21, 25.47], [-11.07, -2.97, 6.92], [-9.52, -1.46, 7.56], [-6.27, -1.4, 7.52], [-7.91, -0.48, 8.23], [-11.03, -0.35, 8.29], [-11.06, -4.44, 8.85], [-9.44, 0.92, 8.93], [-9.44, -2.81, 9.49], [-6.34, -2.82, 9.47], [-7.87, -1.08, 10.17], [-11.06, -1.05, 10.19], [-11.05, -5.22, 10.86], [-9.46, 0.2, 10.87], [-9.47, -4.0, 11.58], [-7.88, 1.43, 11.58], [-7.89, -2.29, 12.21], [-11.05, -2.29, 12.2], [-6.31, -0.59, 12.84], [-9.46, -0.59, 12.84], [-11.04, 0.65, 13.55], [-7.89, 0.65, 13.55], [-7.89, -3.53, 14.26], [-11.04, -3.53, 14.26], [-6.31, -1.83, 14.9], [-9.46, -1.83, 14.9], [-11.04, -0.14, 15.53], [-7.89, -0.14, 15.53], [-9.46, 1.11, 16.25], [-11.04, -4.32, 16.25], [-6.31, -3.07, 16.96], [-9.46, -3.07, 16.96], [-11.04, -1.37, 17.59], [-7.89, -1.37, 17.59], [-9.46, 0.32, 18.23], [-11.04, -5.11, 18.23], [-7.89, 1.57, 18.94], [-9.46, -3.86, 18.94], [-11.04, -2.61, 19.65], [-7.89, -2.61, 19.65], [-9.47, -0.92, 20.28], [-6.31, -0.92, 20.27], [-7.89, 0.79, 20.9], [-9.46, -4.64, 20.91], [-11.05, -3.4, 21.63], [-7.89, -3.43, 21.61], [-9.46, -2.16, 22.29], [-6.31, -2.15, 22.29], [-7.85, -0.41, 22.97], [-11.06, -0.39, 23.05], [-11.06, -4.11, 23.57], [-9.45, 1.22, 23.62], [-9.46, -2.86, 24.21], [-6.33, -2.82, 24.21], [-7.89, -1.76, 24.81], [-10.96, -1.77, 25.0], [-9.27, -0.21, 25.59], [-12.33, -0.77, 46.86], [-3.34, 4.23, 46.67], [-10.28, -0.32, 46.67], [-3.65, 2.67, 45.82], [-9.18, -1.48, 45.82], [-5.63, -2.13, 45.12], [-3.56, -1.71, 45.11], [-7.69, -2.53, 45.11], [-11.93, -2.13, 44.24], [-2.93, 2.89, 44.13], [-9.9, -1.7, 44.13], [-4.27, 3.98, 43.35], [-9.35, -0.07, 43.35], [-6.02, -0.77, 42.56], [-3.99, -0.36, 42.53], [-8.06, -1.17, 42.53], [-12.33, -0.77, 41.71], [-3.34, 4.25, 41.69], [-10.28, -0.34, 41.69], [-3.85, 2.63, 40.86], [-8.98, -1.44, 40.86], [-5.62, -2.13, 40.03], [-3.58, -1.71, 40.03], [-7.67, -2.53, 40.03], [-11.93, -2.13, 39.19], [-2.94, 2.9, 39.19], [-9.89, -1.7, 39.2], [-4.25, 3.99, 38.36], [-9.37, -0.08, 38.36], [-6.02, -0.77, 37.53], [-3.97, -0.35, 37.53], [-8.07, -1.17, 37.53], [-12.33, -0.77, 36.69], [-3.33, 4.25, 36.69], [-10.28, -0.34, 36.69], [-3.85, 2.63, 35.86], [-8.98, -1.44, 35.86], [-5.62, -2.13, 35.03], [-3.58, -1.71, 35.02], [-7.67, -2.53, 35.03], [-11.93, -2.13, 34.19], [-2.94, 2.9, 34.19], [-9.89, -1.7, 34.19], [-4.25, 3.99, 33.36], [-9.37, -0.08, 33.36], [-6.02, -0.77, 32.48], [-3.97, -0.35, 32.52], [-8.07, -1.18, 32.52], [-12.33, -0.77, 31.64], [-3.33, 4.25, 31.68], [-10.3, -0.35, 31.69], [-3.84, 2.63, 30.87], [-9.01, -1.45, 30.88], [-5.63, -2.12, 29.91], [-3.6, -1.71, 30.07], [-7.67, -2.53, 30.06], [-11.96, -2.13, 29.06], [-2.97, 2.88, 29.1], [-9.9, -1.71, 29.16], [-4.43, 3.93, 28.39], [-9.22, -0.04, 28.47], [-6.07, -0.87, 26.77], [-3.89, -0.31, 27.52], [-8.15, -1.16, 27.58], [-11.54, -3.48, 46.86], [-2.56, 1.51, 46.67], [-9.49, -3.04, 46.67], [-2.87, -0.05, 45.82], [-9.97, 1.24, 45.82], [-6.41, 0.58, 45.12], [-4.35, 1.01, 45.11], [-8.48, 0.18, 45.11], [-11.15, -4.85, 44.24], [-2.15, 0.17, 44.13], [-9.11, -4.42, 44.13], [-3.48, 1.26, 43.35], [-8.57, -2.79, 43.35], [-6.81, 1.94, 42.56], [-4.78, 2.36, 42.53], [-8.84, 1.55, 42.53], [-11.54, -3.49, 41.71], [-2.55, 1.53, 41.69], [-9.49, -3.06, 41.69], [-3.06, -0.08, 40.86], [-9.77, 1.28, 40.86], [-6.41, 0.59, 40.03], [-4.37, 1.01, 40.03], [-8.46, 0.18, 40.03], [-11.14, -4.85, 39.19], [-2.15, 0.18, 39.19], [-9.1, -4.42, 39.2], [-3.46, 1.27, 38.36], [-8.58, -2.8, 38.36], [-6.81, 1.94, 37.53], [-4.76, 2.37, 37.53], [-8.86, 1.54, 37.53], [-11.54, -3.49, 36.69], [-2.54, 1.54, 36.69], [-9.49, -3.06, 36.69], [-3.06, -0.08, 35.86], [-9.77, 1.28, 35.86], [-6.41, 0.59, 35.03], [-4.37, 1.01, 35.02], [-8.46, 0.18, 35.03], [-11.14, -4.85, 34.19], [-2.15, 0.18, 34.19], [-9.1, -4.42, 34.19], [-3.46, 1.27, 33.36], [-8.58, -2.8, 33.36], [-6.81, 1.95, 32.48], [-4.76, 2.37, 32.53], [-8.86, 1.54, 32.53], [-11.55, -3.48, 31.64], [-2.54, 1.54, 31.68], [-9.51, -3.06, 31.69], [-3.04, -0.08, 30.87], [-9.79, 1.28, 30.88], [-6.42, 0.58, 29.91], [-4.39, 0.99, 30.09], [-8.46, 0.19, 30.1], [-11.15, -4.84, 29.09], [-2.16, 0.17, 29.15], [-9.1, -4.41, 29.13], [-3.66, 1.22, 28.42], [-8.42, -2.74, 28.39], [-6.85, 1.89, 27.3], [-4.78, 2.34, 27.54], [-8.97, 1.47, 27.45]], "largest_force_eV_per_A": 0.074}, "notes_on_the_results": {"warnings": ["NaScO₂'s bare levels, and so the dipole, are those of its partly filled plane, and may be far from a real surface's. So may the line-up, where the crystals hardly bond."]}, "run_times": ["structure search with the learned potential PET-MAD and D3 (240 atoms): 499 s on 16 vCPUs (AMD EPYC).", "r²SCAN+rVV10 potentials and edges of a bulk crystal in our DFT code, 2 runs (4 to 8 atoms): 3 to 4 s each on 16 vCPUs (AMD EPYC).", "HSE06 band edges of a bulk crystal in our DFT code, 2 runs (4 to 8 atoms): 6 to 8 s each on 16 vCPUs (AMD EPYC).", "r²SCAN+rVV10 relaxation of a slab in our DFT code, 3 runs (112 to 240 atoms): 327 to 2,444 s each on 16 vCPUs (Intel Xeon).", "r²SCAN+rVV10 single point of a slab in our DFT code, 3 runs (112 to 240 atoms): 61 to 450 s each on 16 vCPUs (Intel Xeon)."]}